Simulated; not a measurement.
{"material": "P6₃/mmc La(0001) on Fm-3m PbS(111)", "family": "metals on semiconductors and insulators", "design": {"substrate": "PbS", "film": "La", "fit": 1}, "method": "Our DFT code. r²SCAN+rVV10 with PAW at 480 eV and a dipole correction, on two stoichiometric slabs that meet at one interface, in vacuum. A metal's slab is about 12 Å thick, and another's about 18 to 22 Å, or less in the densest crystals. The learned potential PET-MAD, with D3, thins the strained film, relaxes each slab's far face, and searches the placings of a few stored endings. It moves a magnetic metal, and some other magnets, only as a whole, and those thin as a usual metal does. For up to three pairs of endings, DFT then relaxes up to 6 Å on each side of the interface, with the rest of the film rigid, and the same atoms of each slab alone. The values are those of the pair with the highest work of separation less the cost of its two cuts, which is the potential's less what the bare slabs gain in DFT. Band edges are the unstrained bulk crystals' in HSE06, plus spin–orbit shifts from r²SCAN in VASP where an element is as heavy as Cu (in a magnet, only with Se, Br, Te or I). They are lined up by the atoms' potentials in each slab's middle, and followed to the interface along any field there. Where a metal's carriers enter r²SCAN's own bands, they are read just behind the relaxed atoms. The crystals were relaxed once beforehand in VASP's r²SCAN+rVV10, and PET-MAD ranked their faces.", "check_against_measurements": {"summary": "The barriers were compared with published measurements on 249 pairs, whatever face was measured and with a pair's two barriers related by its measured gap, and were 0.45 eV off for electrons and 0.53 for holes (root mean square), with the largest misses on wide gaps. Their differences between two substrates under one metal beat predicting none, though for electrons only narrowly without the gaps of over 5 eV, but those between two metals on one substrate didn't: they were 0.44 eV off against 0.38, though 70% of those measured at 0.2 eV or more had the right sign. The works were compared with those of 62 pairs, mostly from liquid drops on ceramics or glass and then raised by 28% (the median by which the solid metals' calculated surface energies exceed their liquids' measured surface tensions), and were 0.76 J/m² too high on average, most of all on nitrides, SiC and diamond, and their differences were worse than predicting none (1.04 against 0.54 J/m²). The dipole is unchecked. Where two metals' barriers were calculated to differ by 0.65 eV or more, the measured difference was typically a third of that, so a ranking of metals is the calculation's, and may not hold in real contacts. The 25 electron barriers that were calculated at 0.6 eV or less, with 1.5 eV or more for holes, were 0.5 eV too low on average. About a fifth of the library was added after this comparison: most of its magnets, ordered alloys and semimetals, every crystal of over 24 atoms, and those with Pr, Nd or a noble gas. Eleven electron barriers with those metals, seven of them Cr's, were then 0.77 eV off, or 0.43 without Cr on BN, which was 2.2 eV too low. Three more were stopped unfinished.", "properties": {"electron barrier": {"bar": "missed, with an error in a change of substrate of 0.63 eV, against a bar of 0.40 and 1.31 for predicting no change", "least_change_taken_as_resolved": "0.65 eV"}, "hole barrier": {"bar": "missed, with an error in a change of substrate of 0.80 eV, against a bar of 0.40 and 1.71 for predicting no change", "least_change_taken_as_resolved": "0.8 eV"}}, "failed": {"a barrier's change between two metals on one substrate": "an error of 0.44 eV, against a bar of 0.40 and 0.38 for predicting no change", "work of separation": "an error in a change of 1.04 J/m², against a bar of 0.45 and 0.54 for predicting no change"}}, "known_limit": "Against measurements of liquid metals on crystals with a gap, this method's works of separation did worse than predicting no change. They are those of ideal, clean faces, and can be many times the measured ones, above all on diamond, SiC and nitrides. Our DFT code often warns that a k-mesh, which is shifted off Γ, lacks the crystal's symmetry. For 107 bulk crystals with that warning, the HSE06 gaps were within 0.1 eV of VASP's. Its effect on the slabs is untested.", "no_result": "In the learned potential PET-MAD the two crystals' atoms mix at once, so the search found no abrupt interface.", "run_times": ["HSE06 band edges of a bulk crystal in our DFT code (2 atoms): 8 s on 16 vCPUs (AMD EPYC).", "r²SCAN+rVV10 potentials and edges of a bulk crystal in our DFT code (2 atoms): 5 s on 16 vCPUs (AMD EPYC)."]}